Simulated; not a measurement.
{"subject": "Diffusion of H along the coincidence interface of Rh(111) with two sheets of graphene", "series": ["Solutes and the host's own atoms diffusing along the coincidence interface of Rh(111) with two sheets of graphene, in which the moving element changes", "Diffusion of H along interfaces of Rh (fcc), in which the liner or cap changes"], "method": "Plane-wave PAW r²SCAN+rVV10, at a cutoff of 510 eV, with no spin–orbit coupling, zero-point energy, tunnelling or entropy. The periodic cell has 155 sites and one defect, 9.7 Å from its images. Its size is fixed, as are the atoms at its second interface, 15.8 Å away through the Rh and 6.4 Å on the other side. The sheets were kept from sliding as a whole. The perfect crystal's cell has 108 sites, and meshes that are about as dense. A learned potential proposed the defect's forms and the hops between them, some of several atoms at once, from 4.5 Å into the Rh, where heights are negative, to 1.0 Å beyond the interface. The guest wasn't tried on the sites of the C or inside that, where it may lie lower. An optimiser of ours then relaxed on r²SCAN+rVV10's forces the forms that might be lowest, and the forms and saddles of the lowest routes, aiming at 0.03 eV/Å, on 6 k-points and with a Gaussian smearing of 0.25 eV. Those runs had no spin. Hops in which atoms pass from site to site in a ring round the cell were left out. Each relaxed hop was traced from end to end, in steps that move no atom by more than about 0.7 Å, so a short one may have no points but its ends and its top. No frequencies were calculated. Each energy is a single point on 35 k-points, with a search for lower electronic states, extrapolated from a smearing of 0.15 eV. There the program solves a few k-points and interpolates to the rest, and the search's trials take a coarser mesh. The other methods are such single points on r²SCAN+rVV10's deciding structures, on 35 k-points, scaled to their own volume of Rh: rev-vdW-DF2 (480 eV, lengths × 1.0064) and RPBE+D4 (480 eV, lengths × 0.995). Lengths, charges and moments are r²SCAN+rVV10's. A route is a chain of hops that carries H on without end, at least partly along the named direction, and its migration barrier is its highest point over that defect's lowest form. Each activation energy counts from the lowest state in its own cell, so where the interface binds the mover it can have a higher one than the crystal and still carry more. An activation energy adds the cost of forming that defect from the lowest state of H in the same cell, with the host's atoms taken from or given to the perfect crystal. H was made to travel only as an interstitial.", "known_errors": "In random cases without a gap, a second search, twice as hard and on another potential, changed the easiest direction's value by 0.03 eV on average (2% of the mean value), and by over 0.1 eV in 4 of 32, and the other direction's by 0.02 eV on average (1% of the mean value), and by over 0.1 eV in 3 of 32. In tests, mostly of metals' grain boundaries, a new search in a cell of about twice the area changed the easiest direction's value by 0.15 eV on average (8% of the mean value), and by over 0.1 eV in 7 of 12, and the other direction's by 0.13 eV on average (6% of the mean value), and by over 0.1 eV in 3 of 11. One ordered boundary or interface at 0 K isn't a real one, which is more disordered and has many routes.", "lab_check": "This sort missed its lab check, of activation energies along wires' interfaces. Differences between liners or caps were off by 0.39 eV, or 128% of their measured size. Real liners and caps are often amorphous, and ours are crystals.", "clean_interface": {"method": "r²SCAN+rVV10", "surface_cells_of_wire_and_partner": [13, 16], "angle_between_their_shortest_lattice_vectors_deg": 13.9, "wire_strain_percent": 0, "partner_principal_strains_percent": [-1.6, -1.6], "wire_thickness_A": 15.8, "partner_thickness_A": 6.4, "wire_atoms_in_a_full_layer": 13, "wire_atoms_added_at_the_interface": 0, "wires_outer_layers": [{"atoms": 13, "spacing_from_the_partners_first_layer_A": 3.16}], "pairs_across_the_interface": {"Rh-C": {"shortest_A": 2.91}}, "work_of_separation_J_m2": 0.61, "work_of_parting_one_layer_within_the_wire_J_m2": 5.23, "found_by": "learned potentials' searches over translations and the number of the wire's atoms, with the lowest forms relaxed in r²SCAN+rVV10. The orientation and termination were chosen, and the interface was kept sharp."}, "doubts": ["Some of these results are doubtful; see the notes after them."], "in_the_perfect_crystal": [{"defect": "H on a site", "searched": {"PET-MAD": {"starts": 5, "forms": 1}, "r²SCAN+rVV10": {"forms": 1}}, "forms": [{"form": "A", "H": {"neighbours_A": {"Rh": [1.81, 1.81, 1.82]}, "next_atom_beyond_those_A": 2.92, "Voronoi_volume_A3": 11.8, "from_the_nearest_Rh_site_A": 1.22, "Bader_charge_e": -0.1}, "over_the_lowest_form_eV": {"r²SCAN+rVV10": 0.0}}], "lowest_form_over_the_lowest_state_of_H_here_eV": {"r²SCAN+rVV10": 1.47, "rev-vdW-DF2": 1.44, "RPBE+D4": 2.14}}, {"defect": "H as an interstitial", "searched": {"PET-MAD": {"starts": 23, "forms": 2, "paths": 8}, "r²SCAN+rVV10": {"forms": 2, "paths": 1}}, "forms": [{"form": "A", "H": {"neighbours_A": {"Rh": [1.93, 1.93, 1.93, 1.93, 1.94, 1.94]}, "next_atom_beyond_those_A": 3.29, "Voronoi_volume_A3": 7.2, "Bader_charge_e": -0.1}, "over_the_lowest_form_eV": {"r²SCAN+rVV10": 0.0}}, {"form": "B", "H": {"neighbours_A": {"Rh": [1.73, 1.73, 1.73, 1.74]}, "next_atom_beyond_those_A": 3.15, "Voronoi_volume_A3": 8.2, "Bader_charge_e": -0.18}, "over_the_lowest_form_eV": {"r²SCAN+rVV10": 0.27}}], "lowest_form_over_the_lowest_state_of_H_here_eV": {"r²SCAN+rVV10": 0.0, "rev-vdW-DF2": 0.0, "RPBE+D4": 0.0}, "main_hops": [{"hop": 1, "between_forms": ["A", "B"], "atoms_that_move_A": [["H", 1.64]], "H_at_the_top": {"neighbours_A": {"Rh": [1.67, 1.67, 1.67]}, "next_atom_beyond_those_A": 2.19, "Voronoi_volume_A3": 8.1, "Bader_charge_e": -0.14}, "top_over_its_two_ends_eV": {"r²SCAN+rVV10": [0.41, 0.14]}, "top_over_the_lowest_form_eV": {"r²SCAN+rVV10": 0.41}}], "lowest_route_in_any_direction": {"hops_in_a_repeat": 2, "repeat_A": 2.67, "highest_hop": 1, "migration_barrier_eV": {"r²SCAN+rVV10": 0.41, "rev-vdW-DF2": 0.39, "RPBE+D4": 0.5}}}], "at_the_interface": [{"defect": "H on a site", "searched": {"PET-MAD": {"starts": 26, "forms": 11}, "r²SCAN+rVV10": {"forms": 4}}, "forms": [{"form": "A", "H": {"height_A": -1.02, "neighbours_A": {"Rh": [1.74, 1.74]}, "next_atom_beyond_those_A": 2.7, "Voronoi_volume_A3": 15.1, "from_the_nearest_Rh_site_A": 1.51, "Bader_charge_e": -0.16}, "over_the_lowest_form_eV": {"r²SCAN+rVV10": 0.0}}, {"form": "B", "H": {"height_A": -1.0, "neighbours_A": {"Rh": [1.73, 1.74]}, "next_atom_beyond_those_A": 2.71, "Voronoi_volume_A3": 15.4, "from_the_nearest_Rh_site_A": 1.55, "Bader_charge_e": -0.15}, "over_the_lowest_form_eV": {"r²SCAN+rVV10": 0.02}}, {"form": "C", "H": {"height_A": -1.12, "neighbours_A": {"Rh": [1.73, 1.74]}, "next_atom_beyond_those_A": 2.6, "Voronoi_volume_A3": 14.9, "from_the_nearest_Rh_site_A": 1.44, "Bader_charge_e": -0.14}, "over_the_lowest_form_eV": {"r²SCAN+rVV10": 0.07}}], "lowest_form_over_the_lowest_state_of_H_here_eV": {"r²SCAN+rVV10": 1.34, "rev-vdW-DF2": 1.29, "RPBE+D4": 1.64}}, {"defect": "H as an interstitial", "searched": {"PET-MAD": {"starts": 103, "forms": 27, "paths": 104}, "r²SCAN+rVV10": {"forms": 8, "paths": 5, "further_tops_looked_at": 1}}, "forms": [{"form": "A", "H": {"height_A": -0.68, "neighbours_A": {"Rh": [1.82, 1.82, 1.82]}, "next_atom_beyond_those_A": 2.54, "Voronoi_volume_A3": 11.5, "Bader_charge_e": -0.19}, "over_the_lowest_form_eV": {"r²SCAN+rVV10": 0.0}}, {"form": "B", "H": {"height_A": -0.7, "neighbours_A": {"Rh": [1.81, 1.81, 1.82]}, "next_atom_beyond_those_A": 2.55, "Voronoi_volume_A3": 11.2, "Bader_charge_e": -0.19}, "over_the_lowest_form_eV": {"r²SCAN+rVV10": 0.04}}, {"form": "C", "H": {"height_A": -0.71, "neighbours_A": {"Rh": [1.81, 1.81, 1.82]}, "next_atom_beyond_those_A": 2.5, "Voronoi_volume_A3": 11.2, "Bader_charge_e": -0.19}, "over_the_lowest_form_eV": {"r²SCAN+rVV10": 0.05}}, {"form": "D", "H": {"height_A": -0.71, "neighbours_A": {"Rh": [1.8, 1.8, 1.82]}, "next_atom_beyond_those_A": 2.54, "Voronoi_volume_A3": 11.3, "Bader_charge_e": -0.16}, "over_the_lowest_form_eV": {"r²SCAN+rVV10": 0.05}}, {"form": "E", "H": {"height_A": -0.71, "neighbours_A": {"Rh": [1.81, 1.81, 1.81]}, "next_atom_beyond_those_A": 2.79, "Voronoi_volume_A3": 10.9, "Bader_charge_e": -0.16}, "over_the_lowest_form_eV": {"r²SCAN+rVV10": 0.07}}, {"form": "F", "H": {"height_A": -0.71, "neighbours_A": {"Rh": [1.8, 1.81, 1.81]}, "next_atom_beyond_those_A": 2.59, "Voronoi_volume_A3": 11.0, "Bader_charge_e": -0.16}, "over_the_lowest_form_eV": {"r²SCAN+rVV10": 0.07}}], "lowest_form_over_the_lowest_state_of_H_here_eV": {"r²SCAN+rVV10": 0.0, "rev-vdW-DF2": 0.0, "RPBE+D4": 0.0}, "main_hops": [{"hop": 1, "between_forms": ["B", "F"], "atoms_that_move_A": [["H", 1.51]], "H_at_the_top": {"height_A": -0.58, "neighbours_A": {"Rh": [1.71, 1.72]}, "next_atom_beyond_those_A": 2.38, "Voronoi_volume_A3": 11.5, "Bader_charge_e": -0.14}, "top_over_its_two_ends_eV": {"r²SCAN+rVV10": [0.14, 0.11]}, "top_over_the_lowest_form_eV": {"r²SCAN+rVV10": 0.18}}, {"hop": 2, "between_forms": ["B", "D"], "atoms_that_move_A": [["H", 1.56]], "H_at_the_top": {"height_A": -0.57, "neighbours_A": {"Rh": [1.71, 1.72]}, "next_atom_beyond_those_A": 2.39, "Voronoi_volume_A3": 11.5, "Bader_charge_e": -0.14}, "top_over_its_two_ends_eV": {"r²SCAN+rVV10": [0.15, 0.13]}, "top_over_the_lowest_form_eV": {"r²SCAN+rVV10": 0.19}}, {"hop": 3, "between_forms": ["C", "E"], "atoms_that_move_A": [["H", 1.53]], "H_at_the_top": {"height_A": -0.57, "neighbours_A": {"Rh": [1.71, 1.72]}, "next_atom_beyond_those_A": 2.45, "Voronoi_volume_A3": 11.4, "Bader_charge_e": -0.15}, "top_over_its_two_ends_eV": {"r²SCAN+rVV10": [0.14, 0.12]}, "top_over_the_lowest_form_eV": {"r²SCAN+rVV10": 0.19}}, {"hop": 4, "between_forms": ["F", "C"], "atoms_that_move_A": [["H", 1.55]], "H_at_the_top": {"height_A": -0.57, "neighbours_A": {"Rh": [1.71, 1.72]}, "next_atom_beyond_those_A": 2.53, "Voronoi_volume_A3": 11.2, "Bader_charge_e": -0.15}, "top_over_its_two_ends_eV": {"r²SCAN+rVV10": [0.13, 0.14]}, "top_over_the_lowest_form_eV": {"r²SCAN+rVV10": 0.2}}], "lowest_route_along_[-101]": {"hops_in_a_repeat": 10, "repeat_A": {"[-101]": 9.38, "[1-21]": 2.32}, "highest_hop": 4, "migration_barrier_eV": {"r²SCAN+rVV10": 0.2, "rev-vdW-DF2": 0.17, "RPBE+D4": 0.22}}, "lowest_route_along_[1-21]": {"hops_in_a_repeat": 10, "repeat_A": {"[-101]": 9.38, "[1-21]": 2.32}, "highest_hop": 4, "migration_barrier_eV": {"r²SCAN+rVV10": 0.2, "rev-vdW-DF2": 0.17, "RPBE+D4": 0.22}}}], "result": {"in the perfect crystal": {"carried_in_r²SCAN+rVV10_by": "H as an interstitial", "activation_energy_eV": {"r²SCAN+rVV10": 0.41, "rev-vdW-DF2": 0.39, "RPBE+D4": 0.5}}, "along [-101]": {"carried_in_r²SCAN+rVV10_by": "H as an interstitial", "activation_energy_eV": {"r²SCAN+rVV10": 0.2, "rev-vdW-DF2": 0.17, "RPBE+D4": 0.22}}, "along [1-21]": {"carried_in_r²SCAN+rVV10_by": "H as an interstitial", "activation_energy_eV": {"r²SCAN+rVV10": 0.2, "rev-vdW-DF2": 0.17, "RPBE+D4": 0.22}}, "segregation_energy_eV_negative_if_bound": {"r²SCAN+rVV10": -0.78, "rev-vdW-DF2": -0.76, "RPBE+D4": -0.55}, "easiest_top_over_the_lowest_state_in_the_perfect_crystal_eV": {"r²SCAN+rVV10": -0.58, "rev-vdW-DF2": -0.59, "RPBE+D4": -0.34}, "easiest_direction_less_the_perfect_crystal_eV": {"r²SCAN+rVV10": -0.21, "rev-vdW-DF2": -0.22, "RPBE+D4": -0.28}, "agreement": "The methods agree on the sign. In r²SCAN+rVV10, rev-vdW-DF2 and RPBE+D4 the activation energy is lower along the interface. They span 0.07 eV, or 25% of the largest.", "with_the_segregation_energy_counted": {"about": "That difference plus the segregation energy is the change in the activation energy of the flux of H, while it's dilute and in equilibrium with the perfect crystal. A strongly bound one soon fills its sites, and then gains less.", "easiest_direction_less_the_perfect_crystal_eV": {"r²SCAN+rVV10": -0.99, "rev-vdW-DF2": -0.98, "RPBE+D4": -0.84}, "agreement": "The methods agree on the sign. In r²SCAN+rVV10, rev-vdW-DF2 and RPBE+D4 that flux has a lower activation energy along the interface. They span 0.15 eV, or 15% of the largest."}, "log10_rates": {"about": "The common logarithm of (kT/h) exp(−E/kT), per second, with that activation energy as E. The prefactor is assumed, and entropies and correlation are left out, so it may be off by a few powers of ten.", "at_100_C": {"easiest direction": {"r²SCAN+rVV10": 10.2, "rev-vdW-DF2": 10.6, "RPBE+D4": 9.9, "spread": 0.7}, "perfect crystal": {"r²SCAN+rVV10": 7.4, "rev-vdW-DF2": 7.6, "RPBE+D4": 6.1, "spread": 1.5}}, "at_400_C": {"easiest direction": {"r²SCAN+rVV10": 11.6, "rev-vdW-DF2": 11.9, "RPBE+D4": 11.5, "spread": 0.4}, "perfect crystal": {"r²SCAN+rVV10": 10.1, "rev-vdW-DF2": 10.2, "RPBE+D4": 9.4, "spread": 0.8}}}}, "structures": {"of": "H as an interstitial, at the interface, relaxed in r²SCAN+rVV10", "cell_A": [[9.3746, 2.3196, 0.0], [-6.6962, 6.9589, 0.0], [0.0, 0.0, 22.1977]], "interface_at_z_A": 11.1, "symbols": "Rh Rh Rh Rh Rh Rh Rh Rh Rh Rh Rh Rh Rh C C C C C C C C C C C C C C C C C C C C C C C C C C C C C C C C Rh Rh Rh Rh Rh Rh Rh Rh Rh Rh Rh Rh Rh Rh Rh Rh Rh Rh Rh Rh Rh Rh Rh Rh Rh Rh Rh Rh Rh Rh Rh Rh Rh Rh Rh Rh Rh Rh Rh Rh Rh Rh Rh Rh Rh Rh Rh Rh Rh Rh Rh Rh Rh Rh Rh Rh Rh Rh Rh Rh Rh Rh Rh Rh Rh Rh Rh Rh Rh Rh Rh Rh Rh Rh Rh Rh Rh Rh C C C C C C C C C C C C C C C C C C C C C C C C C C C C C C C C H", "lowest_form_A": [[9.03, 2.5, 18.63], [-1.7, 2.51, 18.7], [-3.03, 4.83, 18.7], [-4.35, 7.18, 18.63], [0.97, 2.53, 18.63], [-0.33, 4.84, 18.62], [-1.7, 7.15, 18.62], [3.67, 2.55, 18.7], [2.35, 4.85, 18.7], [0.98, 7.18, 18.62], [6.33, 2.54, 18.7], [5.01, 4.84, 18.72], [3.69, 7.16, 18.7], [2.35, 0.58, 16.37], [3.34, 1.57, 16.11], [-2.7, 5.8, 16.1], [-1.7, 6.78, 16.35], [4.68, 1.19, 16.09], [5.68, 2.14, 15.91], [-1.03, 4.07, 16.09], [-0.01, 5.02, 16.35], [-0.35, 6.39, 16.39], [0.67, 7.37, 16.35], [7.01, 1.77, 16.1], [8.01, 2.73, 16.09], [0.66, 2.35, 16.37], [1.67, 3.3, 16.09], [1.34, 4.65, 16.1], [2.34, 5.62, 15.91], [2.01, 6.96, 16.09], [3.01, 7.92, 16.11], [9.35, 2.32, 16.37], [0.99, 0.98, 16.42], [3.0, 2.91, 15.91], [4.0, 3.87, 15.66], [3.66, 5.23, 15.66], [4.67, 6.2, 15.66], [4.34, 7.55, 15.91], [-4.03, 6.18, 16.09], [5.35, 3.48, 15.66], [6.36, 4.46, 15.66], [-3.36, 3.5, 15.66], [-2.36, 4.46, 15.91], [7.68, 4.08, 15.91], [-0.7, 2.72, 16.11], [-5.71, 6.4, 20.84], [-0.34, 1.75, 20.84], [-1.68, 4.08, 20.83], [-3.03, 6.4, 20.82], [2.32, 1.75, 20.84], [0.99, 4.06, 20.82], [-0.35, 6.39, 20.82], [5.01, 1.74, 20.83], [3.66, 4.06, 20.84], [2.32, 6.4, 20.83], [1.0, 8.71, 20.82], [6.36, 4.07, 20.84], [5.01, 6.4, 20.84], [-4.36, 5.62, 0.81], [0.99, 0.98, 0.8], [-0.35, 3.3, 0.8], [-1.69, 5.62, 0.8], [3.68, 0.98, 0.8], [2.33, 3.3, 0.8], [0.99, 5.62, 0.8], [-0.35, 7.94, 0.8], [5.01, 3.3, 0.8], [3.67, 5.62, 0.8], [2.33, 7.93, 0.8], [7.69, 3.3, 0.81], [-3.03, 3.3, 0.8], [-3.03, 4.85, 3.0], [-4.37, 7.16, 3.0], [0.99, 2.52, 3.0], [-0.35, 4.84, 3.0], [-1.69, 7.17, 3.0], [3.67, 2.52, 3.0], [2.33, 4.84, 3.0], [0.99, 7.16, 3.0], [6.35, 2.52, 3.0], [5.01, 4.84, 2.99], [3.67, 7.16, 3.0], [9.03, 2.52, 3.0], [-1.69, 2.52, 3.0], [-1.69, 4.07, 5.19], [-3.03, 6.39, 5.19], [2.33, 1.76, 5.19], [0.99, 4.08, 5.19], [-0.35, 6.39, 5.19], [5.01, 1.75, 5.19], [3.67, 4.08, 5.19], [2.33, 6.39, 5.19], [0.99, 8.71, 5.19], [6.34, 4.07, 5.19], [5.01, 6.39, 5.19], [-5.7, 6.39, 5.19], [-0.35, 1.75, 5.19], [-0.35, 3.3, 7.35], [-1.69, 5.62, 7.36], [3.67, 0.98, 7.35], [2.33, 3.3, 7.36], [0.99, 5.62, 7.36], [-0.35, 7.94, 7.37], [5.01, 3.3, 7.36], [3.67, 5.62, 7.36], [2.33, 7.94, 7.35], [7.68, 3.3, 7.36], [-3.03, 3.3, 7.36], [-4.37, 5.62, 7.36], [0.99, 0.98, 7.35], [0.99, 2.52, 9.51], [-0.35, 4.81, 9.52], [-1.72, 7.18, 9.52], [3.66, 2.52, 9.51], [2.33, 4.83, 9.52], [1.02, 7.18, 9.52], [6.35, 2.54, 9.52], [5.01, 4.84, 9.53], [3.67, 7.16, 9.51], [9.03, 2.53, 9.51], [-1.69, 2.52, 9.51], [-3.04, 4.84, 9.52], [-4.37, 7.17, 9.51], [2.33, 0.58, 12.76], [-3.03, 7.16, 12.8], [-2.7, 5.8, 12.8], [-1.36, 5.42, 12.88], [4.67, 1.16, 12.8], [-0.69, 7.74, 12.88], [-1.02, 4.06, 12.8], [0.32, 3.68, 12.8], [-0.35, 6.38, 12.95], [0.99, 6.0, 12.88], [7.01, 1.74, 12.8], [1.65, 8.32, 12.8], [0.65, 2.33, 12.76], [1.99, 1.94, 12.75], [1.32, 4.65, 12.8], [2.66, 4.26, 12.65], [1.99, 6.96, 12.8], [3.32, 6.58, 12.65], [9.35, 2.32, 12.76], [-5.38, 6.58, 12.74], [2.99, 2.9, 12.67], [4.33, 2.51, 12.66], [3.66, 5.22, 12.58], [5.0, 4.84, 12.51], [-5.04, 5.22, 12.66], [-3.7, 4.84, 12.65], [5.34, 3.48, 12.58], [6.68, 3.09, 12.66], [-3.36, 3.49, 12.58], [-2.02, 3.1, 12.66], [-1.69, 1.74, 12.67], [-0.36, 1.36, 12.75], [-0.35, 6.39, 10.42]], "top_of_the_easiest_route_A": [[9.03, 2.5, 18.63], [-1.7, 2.51, 18.7], [-3.03, 4.83, 18.7], [-4.35, 7.18, 18.63], [0.97, 2.53, 18.63], [-0.33, 4.84, 18.62], [-1.7, 7.15, 18.62], [3.67, 2.55, 18.7], [2.35, 4.85, 18.7], [0.98, 7.18, 18.62], [6.33, 2.54, 18.7], [5.01, 4.84, 18.72], [3.69, 7.16, 18.7], [2.35, 0.58, 16.37], [3.34, 1.57, 16.11], [-2.7, 5.8, 16.1], [-1.7, 6.78, 16.35], [4.68, 1.19, 16.09], [5.68, 2.14, 15.91], [-1.03, 4.07, 16.09], [-0.01, 5.02, 16.35], [-0.35, 6.39, 16.39], [0.67, 7.37, 16.35], [7.01, 1.77, 16.1], [8.01, 2.73, 16.09], [0.66, 2.35, 16.37], [1.67, 3.3, 16.09], [1.34, 4.65, 16.1], [2.34, 5.62, 15.91], [2.01, 6.96, 16.09], [3.01, 7.92, 16.11], [9.35, 2.32, 16.37], [0.99, 0.98, 16.42], [3.0, 2.91, 15.91], [4.0, 3.87, 15.66], [3.66, 5.23, 15.66], [4.67, 6.2, 15.66], [4.34, 7.55, 15.91], [-4.03, 6.18, 16.09], [5.35, 3.48, 15.66], [6.36, 4.46, 15.66], [-3.36, 3.5, 15.66], [-2.36, 4.46, 15.91], [7.68, 4.08, 15.91], [-0.7, 2.72, 16.11], [-5.7, 6.4, 20.84], [-0.34, 1.75, 20.84], [-1.67, 4.08, 20.83], [-3.03, 6.4, 20.82], [2.33, 1.75, 20.84], [0.99, 4.06, 20.82], [-0.35, 6.39, 20.82], [5.01, 1.74, 20.83], [3.66, 4.06, 20.84], [2.32, 6.4, 20.83], [1.01, 8.71, 20.82], [6.36, 4.07, 20.84], [5.01, 6.4, 20.84], [-4.36, 5.62, 0.8], [0.99, 0.98, 0.8], [-0.35, 3.31, 0.8], [-1.68, 5.62, 0.79], [3.68, 0.98, 0.8], [2.33, 3.3, 0.8], [0.99, 5.62, 0.79], [-0.34, 7.94, 0.8], [5.01, 3.3, 0.8], [3.67, 5.62, 0.8], [2.33, 7.93, 0.8], [7.69, 3.3, 0.8], [-3.02, 3.3, 0.8], [-3.02, 4.85, 2.99], [-4.36, 7.17, 3.0], [0.99, 2.53, 3.0], [-0.35, 4.85, 2.99], [-1.68, 7.17, 2.99], [3.67, 2.53, 2.99], [2.33, 4.85, 2.99], [1.0, 7.17, 2.99], [6.36, 2.52, 2.99], [5.01, 4.85, 2.99], [3.68, 7.17, 3.0], [9.03, 2.53, 3.0], [-1.68, 2.52, 3.0], [-1.68, 4.08, 5.19], [-3.02, 6.4, 5.19], [2.34, 1.76, 5.19], [1.0, 4.08, 5.19], [-0.34, 6.4, 5.19], [5.01, 1.76, 5.19], [3.68, 4.08, 5.18], [2.33, 6.4, 5.19], [0.99, 8.71, 5.19], [6.35, 4.08, 5.18], [5.01, 6.4, 5.18], [-5.7, 6.39, 5.19], [-0.34, 1.76, 5.19], [-0.34, 3.3, 7.35], [-1.68, 5.62, 7.36], [3.67, 0.98, 7.35], [2.34, 3.31, 7.34], [1.0, 5.62, 7.36], [-0.34, 7.94, 7.35], [5.01, 3.3, 7.35], [3.68, 5.62, 7.35], [2.34, 7.94, 7.36], [7.69, 3.3, 7.35], [-3.03, 3.3, 7.34], [-4.36, 5.62, 7.35], [1.0, 0.98, 7.35], [1.04, 2.52, 9.51], [-0.35, 4.86, 9.51], [-1.68, 7.17, 9.5], [3.68, 2.52, 9.5], [2.33, 4.85, 9.5], [1.0, 7.16, 9.5], [6.36, 2.52, 9.51], [5.01, 4.84, 9.52], [3.68, 7.16, 9.51], [9.04, 2.5, 9.5], [-1.72, 2.52, 9.52], [-3.03, 4.86, 9.5], [-4.36, 7.17, 9.5], [2.33, 0.59, 12.77], [-3.02, 7.16, 12.77], [-2.69, 5.8, 12.76], [-1.35, 5.42, 12.83], [4.68, 1.17, 12.75], [-0.68, 7.74, 12.8], [-1.02, 4.07, 12.83], [0.32, 3.68, 12.86], [-0.35, 6.39, 12.87], [0.99, 6.0, 12.82], [7.02, 1.75, 12.77], [1.66, 8.32, 12.78], [0.66, 2.33, 12.85], [2.0, 1.94, 12.79], [1.33, 4.65, 12.8], [2.66, 4.26, 12.65], [2.0, 6.97, 12.75], [3.33, 6.58, 12.63], [9.36, 2.33, 12.79], [-5.37, 6.58, 12.75], [3.0, 2.9, 12.67], [4.34, 2.52, 12.63], [3.67, 5.23, 12.56], [5.01, 4.84, 12.51], [-5.03, 5.23, 12.65], [-3.69, 4.84, 12.64], [5.35, 3.48, 12.57], [6.69, 3.1, 12.67], [-3.35, 3.49, 12.59], [-2.02, 3.1, 12.71], [-1.68, 1.75, 12.74], [-0.35, 1.36, 12.84], [-0.33, 2.55, 10.52]]}, "notes_on_the_results": {"doubts": ["For H on a site, at the interface: in RPBE+D4, the program warns that its dispersion energy in the cell without the defect may not compare with other structures'.", "For H on a site, at the interface: in RPBE+D4, the program warns that its dispersion energy at its lowest form may not compare with other structures'.", "For H as an interstitial, at the interface: in RPBE+D4, the program warns that its dispersion energy in the cell without the defect may not compare with other structures'.", "For H as an interstitial, at the interface: in RPBE+D4, the program warns that its dispersion energy at its lowest form may not compare with other structures'.", "For H as an interstitial, at the interface: in RPBE+D4, the program warns that its dispersion energy at its highest point along [-101] may not compare with other structures'.", "For H as an interstitial, at the interface: in RPBE+D4, the program warns that its dispersion energy at its highest point along [1-21] may not compare with other structures'."]}, "run_times": ["r²SCAN+rVV10 stresses of the perfect crystal, for its lattice, in the DFT code (1 atoms): 10 s on 16 vCPUs (AMD EPYC).", "search for forms and paths on the learned potential PET-MAD, 12 runs (108 to 156 atoms): 2 to 546 s each on 8 vCPUs (AMD EPYC, Intel Xeon).", "search for forms and paths on the learned potential PET-MAD (156 atoms): 1,918 s on 16 vCPUs (AMD EPYC).", "r²SCAN+rVV10 relaxations of forms, paths and saddles in the DFT code, 19 runs (108 to 156 atoms): 217 to 4,075 s each on 8 vCPUs (AMD EPYC, AMD EPYC 9755, Intel Xeon).", "r²SCAN+rVV10 single point, with a search for lower electronic states, in the DFT code, 6 runs (109 to 155 atoms): 286 to 2,697 s each on 16 vCPUs (AMD EPYC, AMD EPYC 9755, Intel Xeon).", "rev-vdW-DF2 stresses of the perfect crystal, for its lattice, in the DFT code (1 atoms): 8 s on 16 vCPUs (AMD EPYC).", "rev-vdW-DF2 single point, with a search for lower electronic states, in the DFT code, 11 runs (108 to 156 atoms): 24 to 34 s each on one H100.", "RPBE+D4 stresses of the perfect crystal, for its lattice, in the DFT code (1 atoms): 10 s on 16 vCPUs (AMD EPYC).", "RPBE+D4 single point, with a search for lower electronic states, in the DFT code, 11 runs (108 to 156 atoms): 21 to 30 s each on one H100.", "r²SCAN+rVV10 single point, with a search for lower electronic states, in the DFT code, 13 runs (108 to 156 atoms): 37 to 123 s each on one H100."]}